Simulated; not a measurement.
{"material": "amorphous Ga₁₄As₇Te₇₉", "family": "chalcogenide glasses", "design": {"Ge": 0, "As": 7, "Sb": 0, "Si": 0, "Ga": 14, "chalcogens": {"Te": 100}}, "nominal_atomic_percent": {"Ga": 14, "As": 7, "Te": 79.0}, "method": "One small cell of this glass, which a learned potential quenched from the melt. r²SCAN-D3 in the DFT code relaxed the atoms without spin, in a cell whose volume the potential had set, and HSE06 was run on the result. A gap lies between a cell's highest filled and lowest empty levels at Γ. The gap without tail states leaves about four orbitals per hundred atoms out of each band. The formation energy is from the elements' crystals, with no correction. The quench is many orders of magnitude faster than any real melt's, and the glass has no hydrogen or pores, so a deposited film may be denser or lighter. This composition may crystallise or unmix when it is really melted. In tests r²SCAN-D3 lowered the potential's resting cells by 20 to 75 meV/atom, so the potential's structures are approximate.", "check_against_measurements": "None of these values has been checked against measurements.", "atoms_in_the_cell": {"As": 6, "Ga": 10, "Te": 61}, "shows_crystalline_order": false, "formation_energy_ev_per_atom": -0.014, "r2scan_gap_ev": 0.476, "r2scan_gap_without_tail_states_ev": 0.845, "hse06_gap_ev": 0.723, "hse06_gap_without_tail_states_ev": 1.141, "relaxation": {"converged": true, "steps": 39, "energy_change_ev": -3.808, "largest_force_left_ev_per_angstrom": 0.061}, "structure_from_the_learned_potential": {"cubic_cell_side_angstrom": 13.917, "positions_angstrom": {"As": [[7.893, 9.987, 0.487], [13.119, 7.489, 11.984], [7.232, 13.591, 2.435], [4.763, 5.924, 9.296], [6.509, 8.676, 7.379], [8.842, 8.282, 4.096]], "Ga": [[13.255, 1.235, 8.806], [13.099, 7.028, 5.002], [11.916, 10.641, 5.019], [0.657, 3.527, 5.64], [9.228, 2.56, 2.083], [3.025, 10.937, 2.089], [12.576, 13.635, 12.243], [8.169, 7.161, 12.256], [12.669, 4.306, 2.072], [10.883, 12.648, 1.618]], "Te": [[0.917, 4.642, 0.516], [1.494, 5.865, 4.963], [3.017, 10.927, 5.939], [13.169, 2.373, 3.768], [7.042, 1.808, 0.894], [2.89, 2.115, 5.868], [0.982, 8.017, 0.01], [8.757, 4.365, 3.913], [3.223, 13.274, 13.029], [5.04, 11.719, 0.575], [8.764, 12.099, 6.417], [6.124, 11.079, 6.298], [7.513, 1.099, 6.594], [3.63, 13.157, 8.024], [4.545, 11.567, 10.09], [0.708, 7.863, 9.822], [7.32, 4.873, 13.228], [13.02, 13.913, 0.874], [3.523, 8.782, 3.493], [0.417, 13.545, 7.032], [4.581, 4.29, 5.497], [5.788, 0.51, 4.499], [6.079, 8.697, 11.699], [10.233, 4.52, 10.121], [12.53, 10.981, 11.648], [1.138, 10.536, 10.185], [5.273, 1.57, 11.633], [10.631, 0.909, 8.859], [0.075, 9.365, 5.812], [11.093, 11.008, 9.228], [13.416, 3.755, 8.013], [11.906, 13.154, 5.787], [7.628, 3.561, 10.576], [4.218, 6.635, 11.808], [4.175, 7.271, 1.213], [11.62, 10.31, 2.484], [9.706, 0.295, 3.433], [10.262, 0.789, 11.568], [0.621, 0.869, 11.032], [3.631, 2.057, 9.328], [0.984, 10.736, 0.379], [6.704, 7.187, 5.19], [9.904, 9.393, 6.338], [6.602, 6.056, 1.938], [6.58, 3.698, 7.376], [7.547, 10.337, 3.075], [13.444, 4.862, 12.05], [10.916, 3.405, 0.36], [3.648, 3.299, 13.337], [7.019, 12.81, 10.459], [4.005, 8.07, 7.936], [9.529, 7.198, 10.015], [2.421, 4.678, 9.315], [2.452, 12.774, 3.861], [12.035, 6.754, 2.665], [8.545, 10.366, 10.182], [11.159, 6.41, 6.681], [10.667, 3.773, 5.859], [9.129, 12.215, 13.645], [9.791, 8.219, 0.08], [2.851, 1.232, 1.142]]}}, "structure_relaxed_by_dft": {"cubic_cell_side_angstrom": 13.917, "positions_angstrom": {"As": [[8.177, 10.014, 13.851], [13.078, 7.84, 12.185], [6.937, 13.679, 2.404], [4.959, 5.683, 9.129], [6.782, 8.351, 7.341], [8.284, 7.752, 3.117]], "Ga": [[13.027, 1.111, 8.877], [13.489, 7.316, 5.113], [11.971, 10.819, 4.897], [0.729, 3.692, 5.98], [9.098, 2.595, 2.113], [2.818, 10.592, 2.153], [12.692, 0.131, 12.502], [8.441, 6.836, 12.115], [12.759, 4.569, 2.25], [10.933, 12.84, 1.508]], "Te": [[0.931, 4.732, 0.571], [1.696, 6.082, 5.968], [3.453, 10.335, 5.895], [12.866, 2.9, 4.253], [6.764, 2.061, 1.139], [2.76, 2.052, 5.755], [0.849, 8.188, 0.319], [9.046, 4.477, 3.955], [2.636, 13.051, 13.463], [4.531, 11.21, 0.272], [9.048, 12.156, 6.64], [6.579, 10.631, 5.946], [7.568, 1.294, 6.561], [3.37, 12.489, 7.942], [4.414, 11.48, 10.252], [0.636, 8.322, 10.084], [7.753, 4.367, 12.704], [13.118, 0.289, 1.152], [2.956, 8.165, 3.087], [0.173, 13.637, 6.924], [4.327, 4.428, 5.249], [5.776, 0.113, 4.792], [6.227, 8.3, 11.839], [9.973, 4.214, 9.571], [12.16, 11.308, 12.055], [0.647, 11.103, 10.434], [5.028, 1.52, 11.423], [10.43, 0.895, 9.303], [0.071, 9.729, 6.121], [11.011, 11.068, 9.522], [13.379, 3.745, 8.336], [11.701, 13.391, 5.565], [7.152, 3.225, 10.273], [4.443, 6.221, 11.595], [4.746, 7.754, 0.889], [11.584, 10.43, 2.365], [9.403, 0.196, 3.273], [10.604, 1.578, 12.005], [0.691, 0.685, 10.882], [3.822, 1.752, 8.715], [0.407, 10.867, 0.812], [6.278, 7.233, 4.951], [9.907, 9.464, 6.108], [6.63, 6.027, 1.859], [7.119, 4.082, 6.024], [7.5, 10.194, 2.494], [13.397, 5.185, 12.199], [10.757, 3.933, 0.68], [3.249, 3.03, 13.03], [6.96, 12.469, 10.489], [4.266, 8.106, 8.083], [10.1, 7.015, 10.087], [2.77, 4.233, 9.4], [2.912, 12.412, 4.035], [12.328, 7.07, 2.845], [8.502, 10.095, 10.067], [11.451, 6.93, 6.829], [11.014, 4.084, 6.711], [9.38, 12.354, 13.358], [9.813, 7.982, 0.16], [3.234, 1.269, 1.226]]}}, "run_times": ["a learned potential's quench at 0.5 K/ps in LAMMPS, 4 melts to a run, 4 runs (400 atoms): 3,844 to 3,892 s each on 4 vCPUs (Intel Xeon).", "a learned potential's quench of 6 small cells in LAMMPS (78 atoms): 267 s on 4 vCPUs (AMD EPYC).", "r²SCAN-D3 relaxation, 6 runs (77 to 83 atoms): 457 to 760 s each on 16 vCPUs (AMD EPYC, Intel Xeon).", "r²SCAN-D3 single point, 6 runs (77 to 83 atoms): 12 to 41 s each on 16 vCPUs (AMD EPYC, Intel Xeon).", "HSE06 single point, 6 runs (77 to 83 atoms): 31 to 64 s each on 16 vCPUs (AMD EPYC, Intel Xeon)."]}